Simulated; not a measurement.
{"material": "P-3m1 Pr₂O₂S(0001) on P6₃/mmc MoTe₂(0001)", "family": "junctions of semiconductors and insulators", "design": {"substrate": "MoTe2", "film": "Pr2O2S", "fit": 1}, "method": "One abrupt interface between two stoichiometric slabs in vacuum, at 0 K, with the film strained to the substrate. Indices are on the axes of each space group's standard setting. Each crystal was relaxed beforehand in r²SCAN+rVV10 in VASP. The learned potential PET-MAD ranked its faces and endings, and with D3 chose the arrangement, and but for magnetic metals and some other magnets set the film's thinning and inner displacements and each slab's far face, which DFT holds as they are. r²SCAN+rVV10 in our DFT code (PAW, 480 eV, dipole correction) relaxed up to 6 Å on each side of the interface, and the same atoms of each slab alone, for up to three pairs of endings. The values are those of the pair with the highest work of separation less the cost of its two cuts, which is the potential's less what the bare slabs gain in DFT. Band edges are those of the unstrained bulk crystals in HSE06, plus any spin–orbit shift from r²SCAN in VASP, lined up by the atoms' potentials in each slab's middle, and followed to the interface along any field there.", "check_against_measurements": {"summary": "The valence offsets were compared with published measurements on 103 pairs, whatever face was measured, and the conduction offsets on 40, many of them derived from measured gaps. They were 0.91 and 0.93 eV off (root mean square). Half of the valence offsets were within 0.38 eV, but 19 missed by over 1 eV, and the worst by 3.9 eV. Sorted afterwards, those with a face that is said to be made neutral by a partly filled plane, or with a warning of a field, did no better than predicting no change, and those with a gap of over 6 eV were about 1.2 eV off. The work and the dipole are unchecked. About a fifth of the library was added after this comparison: most of its magnets, ordered alloys and semimetals, every crystal of over 24 atoms, and those with Pr, Nd or a noble gas.", "properties": {"valence offset": {"bar": "missed, with a mean error in a change of 0.92 eV, against a bar of 0.35 and 1.76 for predicting no change", "least_change_taken_as_resolved": "0.95 eV"}, "conduction offset": {"bar": "missed, with a mean error in a change of 0.70 eV, against a bar of 0.35 and 1.42 for predicting no change", "least_change_taken_as_resolved": "0.95 eV"}}}, "warnings": ["The 4f electrons of Pr are held in the core, as for a trivalent atom, by pslibrary's PAW files with an added f projector that was set by agreement with VASP.", "In real Pr₂O₂S, 4f levels can lie inside this gap, which may then be narrower by over 1 eV, with a higher valence edge, and neither code has them.", "Nothing tests how far the two crystals would react in time, or whether this interface could be grown. Other faces, endings or oxygen contents can give very different values."], "substrate": {"formula": "MoTe2", "space_group": "P6_3/mmc", "lattice_lengths_A": [3.546, 3.546, 14.239], "face": "(0001)", "cells_in_the_ending": 1, "outer_planes_before_relaxing": "Te, Mo at 1.8 Å", "on_the_relaxed_bare_face": "each element's outermost atom lies at a depth of 0.0 Å for Te and 1.8 Å for Mo", "hse06_gap_eV": 1.21, "r2scan_rvv10_gap_without_spin_orbit_coupling_eV": 0.9, "spin_orbit_coupling_included": true, "bare_ionisation_energy_eV": 5.14, "bare_electron_affinity_eV": 3.93}, "film": {"formula": "Pr2O2S", "space_group": "P-3m1", "lattice_lengths_A": [3.997, 3.997, 6.865], "face": "(0001)", "cells_in_the_ending": 1, "outer_planes_before_relaxing": "O, Pr at 0.6 Å, S at 2.5 Å", "on_the_relaxed_bare_face": "each element's outermost atom lies at a depth of 0.0 Å for O, 0.6 Å for Pr and 2.5 Å for S", "note": "The lattice lengths are the unstrained crystal's, and the bare levels the strained film's.", "hse06_gap_eV": 3.88, "r2scan_rvv10_gap_without_spin_orbit_coupling_eV": 3.16, "spin_orbit_coupling_included": true, "bare_ionisation_energy_eV": 5.55, "bare_electron_affinity_eV": 1.68}, "fit": "3 cells of Pr₂O₂S(0001) on 4 of MoTe₂(0001), with [01-10] along [11-20], in 43.6 Å² and 93 atoms; the film is strained by +2.4% and +2.4% in the plane and −2.1% along its normal", "values": {"valence_offset_eV": -0.5, "conduction_offset_eV": 2.16, "work_of_separation_J_per_m2": 0.38, "shortest_distance_across_A": 3.16, "interface_dipole_eV": -0.09, "alignment": "straddling (type I), with the lower conduction edge in MoTe₂ and the higher valence edge in MoTe₂"}, "standard_errors": {}, "definitions": {"valence_offset_eV": "The film's valence edge less the substrate's.", "conduction_offset_eV": "The film's conduction edge less the substrate's.", "work_of_separation_J_per_m2": "The energy to part the interface into two relaxed slabs, with the film still strained.", "shortest_distance_across_A": "The shortest distance between an atom of the substrate and one of the film.", "interface_dipole_eV": "How far joining raises the film's levels against the substrate's, from where a common vacuum level puts them."}, "search": ["the learned potential PET-MAD, with D3's dispersion, relaxed 32 placings, and has a work of separation of 0.49 J/m² for this one", "MoTe₂ ends, before relaxing and in one cell of its face, in Te, Mo at 1.8 Å", "Pr₂O₂S ends, before relaxing and in one cell of its face, in O, Pr at 0.6 Å, S at 2.5 Å", "the potential has no spin, and was given La in place of Pr"], "other_endings": [], "bonding": "shortest distance across 3.16 Å (O–Te, the film's atom first); contacts within 1.17 times their covalent radii and 0.7 Å of both atoms' shortest: Pr–Te 6.9 per nm² at 3.73–3.88 Å", "structure": {"cell_A": [[7.092, 0.0, 0.0], [-3.546, 6.142, 0.0], [0.0, 0.0, 60.48]], "symbols": "Te Mo Te Te Mo Te Te Mo Te Te Mo Te Te Mo Te Te Mo Te Te Mo Te Te Mo Te Te Mo Te Te Mo Te Te Mo Te Te Mo Te Te Mo Te Te Mo Te Te Mo Te Te Mo Te O Pr S Pr O O Pr S Pr O O Pr S Pr O O Pr S Pr O O Pr S Pr O O Pr S Pr O O Pr S Pr O O Pr S Pr O O Pr S Pr O", "substrate_atoms": 48, "positions_from_the_learned_potential_A": [[1.77, 1.02, 6.99], [-0.01, 2.05, 8.78], [1.77, 1.02, 10.58], [0.0, 2.05, 14.05], [1.77, 1.02, 15.85], [0.0, 2.05, 17.64], [1.77, 1.02, 21.17], [0.0, 2.05, 22.97], [1.77, 1.02, 24.76], [0.04, 2.04, 28.27], [1.83, 1.01, 30.05], [0.06, 2.04, 31.83], [-0.0, 4.09, 6.99], [-1.78, 5.12, 8.78], [-0.01, 4.09, 10.58], [-1.77, 5.12, 14.05], [0.0, 4.09, 15.85], [-1.77, 5.12, 17.64], [0.0, 4.09, 21.17], [-1.77, 5.12, 22.97], [0.0, 4.09, 24.76], [-1.74, 5.11, 28.26], [0.04, 4.1, 30.05], [-1.74, 5.11, 31.85], [5.31, 1.02, 6.99], [3.54, 2.05, 8.78], [5.31, 1.02, 10.58], [3.55, 2.05, 14.05], [5.32, 1.02, 15.85], [3.55, 2.05, 17.64], [5.32, 1.02, 21.17], [3.55, 2.05, 22.97], [5.32, 1.02, 24.76], [3.59, 2.04, 28.26], [5.36, 1.01, 30.05], [3.6, 2.04, 31.85], [3.54, 4.09, 6.99], [1.77, 5.12, 8.78], [3.54, 4.09, 10.58], [1.77, 5.12, 14.05], [3.55, 4.09, 15.85], [1.77, 5.12, 17.64], [3.55, 4.09, 21.17], [1.77, 5.12, 22.97], [3.55, 4.09, 24.76], [1.81, 5.11, 28.26], [3.58, 4.09, 30.06], [1.81, 5.11, 31.85], [0.91, 0.01, 53.49], [-0.27, 2.06, 52.94], [2.09, 2.06, 50.99], [0.91, 0.02, 49.05], [-0.27, 2.07, 48.42], [0.92, 0.02, 46.67], [-0.27, 2.06, 46.07], [2.1, 2.06, 44.19], [0.92, 0.02, 42.3], [-0.27, 2.07, 41.7], [0.92, 0.02, 39.95], [-0.27, 2.07, 39.31], [2.1, 2.07, 37.4], [0.91, 0.01, 35.42], [-0.3, 2.06, 34.99], [4.46, 2.06, 53.49], [3.28, 4.11, 52.94], [-1.45, 4.11, 50.99], [4.46, 2.06, 49.05], [3.28, 4.11, 48.42], [4.46, 2.06, 46.67], [3.28, 4.11, 46.07], [-1.45, 4.11, 44.19], [4.46, 2.07, 42.3], [3.28, 4.11, 41.7], [4.46, 2.06, 39.95], [3.28, 4.11, 39.31], [-1.45, 4.13, 37.41], [4.45, 2.07, 35.44], [3.28, 4.13, 34.94], [0.91, 4.11, 53.49], [3.28, 0.01, 52.94], [5.64, 0.02, 50.99], [0.91, 4.11, 49.05], [3.28, 0.02, 48.42], [0.92, 4.11, 46.67], [3.28, 0.02, 46.07], [5.64, 0.02, 44.19], [0.92, 4.11, 42.3], [3.28, 0.02, 41.7], [0.92, 4.11, 39.95], [3.28, 0.02, 39.31], [5.64, 0.01, 37.41], [0.92, 4.13, 35.43], [3.3, 0.01, 34.93]], "relaxed_positions_A": [[1.77, 1.02, 6.99], [-0.01, 2.05, 8.78], [1.77, 1.02, 10.58], [0.0, 2.05, 14.05], [1.77, 1.02, 15.85], [0.0, 2.05, 17.64], [1.77, 1.02, 21.17], [0.0, 2.05, 22.97], [1.77, 1.02, 24.76], [0.02, 2.04, 28.27], [1.8, 1.02, 30.06], [0.03, 2.04, 31.84], [-0.0, 4.09, 6.99], [-1.78, 5.12, 8.78], [-0.01, 4.09, 10.58], [-1.77, 5.12, 14.05], [0.0, 4.09, 15.85], [-1.77, 5.12, 17.64], [0.0, 4.09, 21.17], [-1.77, 5.12, 22.97], [0.0, 4.09, 24.76], [-1.77, 5.11, 28.27], [0.01, 4.1, 30.06], [-1.77, 5.11, 31.86], [5.31, 1.02, 6.99], [3.54, 2.05, 8.78], [5.31, 1.02, 10.58], [3.55, 2.05, 14.05], [5.32, 1.02, 15.85], [3.55, 2.05, 17.64], [5.32, 1.02, 21.17], [3.55, 2.05, 22.97], [5.32, 1.02, 24.76], [3.57, 2.05, 28.27], [5.33, 1.02, 30.06], [3.57, 2.05, 31.86], [3.54, 4.09, 6.99], [1.77, 5.12, 8.78], [3.54, 4.09, 10.58], [1.77, 5.12, 14.05], [3.55, 4.09, 15.85], [1.77, 5.12, 17.64], [3.55, 4.09, 21.17], [1.77, 5.12, 22.97], [3.55, 4.09, 24.76], [1.78, 5.11, 28.27], [3.55, 4.09, 30.07], [1.78, 5.11, 31.86], [0.89, 0.02, 53.42], [-0.29, 2.06, 52.87], [2.07, 2.07, 50.92], [0.89, 0.02, 48.98], [-0.29, 2.07, 48.36], [0.9, 0.02, 46.6], [-0.29, 2.07, 46.0], [2.08, 2.07, 44.12], [0.9, 0.02, 42.24], [-0.29, 2.07, 41.64], [0.9, 0.02, 39.89], [-0.29, 2.07, 39.28], [2.08, 2.07, 37.4], [0.9, 0.01, 35.5], [-0.3, 2.07, 34.98], [4.44, 2.06, 53.42], [3.25, 4.11, 52.87], [-1.47, 4.12, 50.92], [4.43, 2.07, 48.98], [3.26, 4.12, 48.36], [4.44, 2.07, 46.6], [3.26, 4.12, 46.0], [-1.47, 4.12, 44.12], [4.44, 2.07, 42.24], [3.26, 4.12, 41.64], [4.44, 2.07, 39.89], [3.26, 4.12, 39.28], [-1.47, 4.12, 37.4], [4.43, 2.07, 35.5], [3.26, 4.12, 34.96], [0.89, 4.11, 53.42], [3.25, 0.02, 52.87], [5.62, 0.02, 50.92], [0.89, 4.11, 48.98], [3.26, 0.02, 48.36], [0.9, 4.12, 46.6], [3.26, 0.02, 46.0], [5.62, 0.02, 44.12], [0.9, 4.12, 42.24], [3.26, 0.02, 41.64], [0.9, 4.12, 39.89], [3.26, 0.02, 39.28], [5.62, 0.02, 37.4], [0.9, 4.13, 35.5], [3.26, 0.02, 34.95]], "largest_force_eV_per_A": 0.003}, "run_times": ["structure search with the learned potential PET-MAD and D3 (93 atoms): 82 s on 16 vCPUs (Intel Xeon).", "r²SCAN+rVV10 potentials and edges of a bulk crystal in our DFT code, 2 runs (5 to 6 atoms): 4 to 5 s each on 16 vCPUs (AMD EPYC).", "HSE06 band edges of a bulk crystal in our DFT code (6 atoms): 31 s on 16 vCPUs (Intel Xeon).", "HSE06 band edges of a bulk crystal in our DFT code (5 atoms): 16 s on 16 vCPUs (AMD EPYC).", "r²SCAN+rVV10 relaxation of a slab in our DFT code, 3 runs (45 to 93 atoms): 35 to 1,053 s each on 16 vCPUs (AMD EPYC).", "r²SCAN+rVV10 single point of a slab in our DFT code, 3 runs (45 to 93 atoms): 30 to 224 s each on 16 vCPUs (AMD EPYC)."]}